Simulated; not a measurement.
{"formula": "Pd2Pt6In", "space_group": "P4_2/mnm", "property": "orbital make-up of the electronic states", "method": {"name": "r²SCAN, with Löwdin's projections of the states", "program": "our DFT code", "known_error": "In our tests on 61 crystals, our DFT code and VASP agreed within 0.05 eV on a centre and 1 point on a share nine times in ten, but another choice of orbitals often changes a share by 10 to 60% of itself, and typically moves a centre by 0.1 eV, or by 0.3 for an early metal's d and 0.7 for a metal's p."}, "notes": ["Our DFT code projects the states on free atoms' orbitals, made orthogonal by Löwdin's method, and our own script averages over energy, so counts and shares are approximate.", "A shell's centre is the mean energy of the middle 80% of its filled states, over all its element's atoms, and its marks are the means around their 10% and 90% points. Its count includes its share of the bonds, so a formally empty shell has one too.", "Energies are from the Fermi level, and states are counted down to −12 eV, or −17 for In 5s and In 5p. A shell may have gaps between its marks, so its centre is a mean and needn't be a level. Weight in a distant band can pull a mark far out, and the centre too.", "Densities of states are of both spins, and are converged to about 5%, except beside narrow peaks and in dips. Those at the Fermi level are averaged over about 0.1 eV, so beside a steep edge they take in its tail.", "The rest of the states lies in shells that aren't named, such as most elements' outer s, or in no orbital, as between the atoms. Most metals' empty p shells aren't projected on, so their neighbours' counts and shares take in part of that weight.", "These states are calculated without spin–orbit coupling, which would split In 5p and Pt 5d."], "values": {"filled_shells": {"Pd 4d": {"electrons_per_atom": 9.3, "centre_eV": -2.81, "lower_mark_eV": -5.3, "upper_mark_eV": -0.7}, "Pt 5d": {"electrons_per_atom": 9.0, "centre_eV": -3.15, "lower_mark_eV": -5.7, "upper_mark_eV": -0.7}, "In 5s": {"electrons_per_atom": 1.0, "centre_eV": -7.03, "lower_mark_eV": -8.9, "upper_mark_eV": -2.8}, "In 5p": {"electrons_per_atom": 2.1, "centre_eV": -4.41, "lower_mark_eV": -7.1, "upper_mark_eV": -1.6}}, "states_at_the_fermi_level_per_eV_per_atom": 0.98, "mean_states_per_eV_per_atom_in_ranges_from_the_fermi_level": {"−1.5 to 0 eV": 1.33, "−0.3 to 0 eV": 1.02, "0 to 0.3 eV": 0.79, "0 to 1.5 eV": 0.44}, "shares_at_the_fermi_level_percent": {"Pt 5d": 70, "Pd 4d": 21, "In 5p": 2, "In 5s": 1, "the rest": 7}, "states_at_the_fermi_level_per_eV_per_atom_of_its_element": {"Pd 4d": 0.92, "Pt 5d": 1.04, "In 5s": 0.075, "In 5p": 0.14}}, "structure": {"cell": {"a": 8.446, "c": 3.925}, "sites": [["Pd", "4f", 0.3369, 0.3369, 0], ["Pt", "4g", 0.3288, 0.6712, 0], ["Pt", "8i", 0.0054, 0.3346, 0], ["In", "2a", 0, 0, 0]], "relaxed_in": "r²SCAN", "starting_structure": "a guess, made by putting other elements into another crystal's structure, and relaxing or resizing it with learned potentials"}, "ground_state": {"method": "r²SCAN", "program": "our DFT code", "energy_above_hull_meV_per_atom": 0, "magnetic_order": "none"}, "notes_on_the_results": {"notes": ["Within 1.5 eV of the Fermi level the density of states, per eV and atom and averaged over about 0.1 eV, is highest (1.79) at −0.80 eV. Within 1.5 eV of the Fermi level it is lowest (0.21) at the upper end of that range."]}, "run_times": {"this_property": ["Our DFT code, r²SCAN single point with density of states (18 atoms, 225 k-points, 1,088-point k-mesh for the density of states): 41 s on 16 vCPUs (AMD EPYC)."]}}